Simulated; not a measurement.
{"film": "amorphous In–Ga–Zn oxide (In:Ga:Zn = 3:1:2)", "defect": "a doubly ionised oxygen vacancy", "series": "Oxygen vacancies in whole cells of amorphous In–Ga–Zn oxides, from film to film", "method": "Plane-wave PAW DFT in our DFT code, at the one k-point (¼, ¼, ¼) and at the film's own fixed lattice. r²SCAN found the structures, with the middle of a smooth cutoff at 330 eV in the searches and then at 540 eV. HSE06, DD-PBE0 and HISS are single points at those structures, at 510 eV. DD-PBE0 has 1/ε∞ = 0.26 of exact exchange, by the film's calculated ε∞, and HISS is a double range-separated hybrid. An even number of electrons was relaxed without spin, and then tested for a lower magnetic state in r²SCAN, but not in the hybrids. \"HSE06, relaxed\" has each structure converged again in HSE06. The search alone was at the k-point (½, ½, ½). A site is named by the metals about its O in the perfect film. A vacancy's site is the O's place that is left over when all O are matched to those by the least movement. The vacancy was relaxed at every O, and again with each near O halfway into it. Further starts came from a learned potential, which relaxed nine hard shakes at every O, and annealed the 16 lowest sites for 16 ps at up to 900 K. The neutral vacancy was relaxed at every O and about the lowest ionised forms, with metals drawn together, but had no anneal of its own, which may raise the level. A neutral form counts only if it keeps its electrons, though one that gives them to the conduction band may lie lower. A minimum or a hop wasn't kept if its atoms that move over 0.5 Å (16 or more, for a neutral form) form a chain across the cell, and so join their own images. A glass can relax for good when it's disturbed. So at low or limiting minima the defect was undone and the film relaxed, and any gain of over 0.05 eV was added back there, and at each minimum that is nearer to that film than to the first. That test can miss a gain, so a low site may still owe some of its depth to one. It can also find a gain that a form hadn't taken, which puts that form too high. A vacancy's O was put back in its own place and in other holes, 24 of them for the lowest sites. Hops between those minima were then tried in rounds, the likeliest to carry the flow first, by nudged elastic bands, and each saddle was converged and relaxed down both sides. It gets the lesser of their gains, and lies no lower than either. A converged elastic band also joins its own ends, at its top, and a low one that failed to was run longer, with twice the images. A band can step over a narrow saddle or a gain, or pass through a minimum or a hop that spans the cell, and so may join its ends too low. A minimum's chain across the cell was counted from the first film. But once the search had ended, up to two refused minima of charge +2 were tested further, if they lay over 0.05 eV under the lowest and had no chain as counted from a film that had relaxed for good. Each was kept if it stayed that low after more tests for a gain, and also after allowing for its change against plain vacancies in a cell four times as large. A gain that those tests found was also added back at any kept minimum that is nearer to its film than to every earlier one. The long-range barrier is the top of the lowest way that was found from a site to its own periodic image, over the cell's lowest site, without the zero-point energy. The diffusivity D is that of one defect in equilibrium on the whole periodic network, as the mean of three axes. The search aims at the lowest way in any direction, so D is often that of one channel, which repeats from cell to cell. Rates are from harmonic transition-state theory with quantum modes and no thermal expansion, times Skodje and Truhlar's tunnelling factor for a parabolic barrier. A prefactor is one saddle's rate divided by exp(−barrier/kT), so it includes the zero-point energy, which the barrier leaves out. Every method's rate has r²SCAN's prefactor, in which any other mode within 15 cm⁻¹ of zero counts as 15. The modes are the whole cell's, at the search's settings. A site's share of the time includes its vibrations' free energy, and a rate from the lowest site counts only for that site's share. Only the sites and saddles that matter most were converged at 540 eV, and have their own hybrids and modes. The rest keep the search's energies, moved as those moved on average, though a hybrid can reorder them by a few tenths of an eV. A linear fit of ours, of the hybrids' energies to interatomic distances, then picked any further minima of charge +2 that a hybrid might put under the lowest, and up to three of those were converged too. One was passed over if it lay in another relaxed film, or if its own or a neighbour's undoing showed a gain in r²SCAN, or by that fit one of over half its depth in a hybrid. No value is the fit's. It also picked saddles to converge, where their assumed heights made a hybrid's way across seem too low or too high. A step's free energy is never taken as lower than that of either end. Where unconverged minima more than halved D in that way, the weightiest were converged too. A missed hop would make D too low, and a missed deeper site too high. A real film also has rarer and deeper sites than one cell, and other defects that trap, so fewer defects should move more slowly there. A formation energy has the Fermi level at the same method's conduction edge, with the atoms at rest, counts O from ½O₂ and H from ½H₂, and has Kumagai and Oba's correction for a charge's images, as the mean over the cell's converged structures at that charge. The level is the Fermi level at which the lowest forms that were found at the two charges tie, wherever they lie in the cell. It's counted from that edge, so one in the gap is negative. D is the vacancy's, as the net flow of O that it carries, and not a tracer's. D at the edge is for the Fermi level at the conduction edge, if the ionised vacancy freely becomes the cell's lowest neutral one, which is assumed not to move. That one's hops would raise it, and a lower neutral form would lower it. It leaves out the charge +1, and the change in vibrations between those two. In, Ga and Zn count as bonded to O within 2.65, 2.35 and 2.5 Å, and to H within 2.45, 2.2 and 2.25. A bond to O is broken or made if it passes that by 0.15 Å on both sides.", "film's_making": "The film is modelled by 7 cubic, periodic and stoichiometric cells of 168 atoms, with no surface and no hydrogen of their own. A learned potential cooled each from a melt, at 10 K/ps from 1,900 to 700 K, at no pressure. 1 more of this film's cells was dropped for beginning to crystallise. r²SCAN relaxed the cells to zero pressure, though a cube keeps a shear stress of about 1 GPa, and aged them: it put a vacancy (neutral, and +2) or a proton at each O, or a hydride beside each metal atom, relaxed, undid that and relaxed again, and kept any form that was over 0.04 eV lower with no O–O or metal–metal bond. A wider search can still find lower ones. A sputtered or ALD film isn't made so, and its structure may differ.", "known_errors": "An ionised vacancy's change fills much of so small a cell, so one cell's figures are rough. In six cells of different compositions, r²SCAN's search went on with more starts at every O, about 65% more hops and a longer anneal at 1,000 K. That found a lower way across in three, by 0.10 to 0.32 eV, and moved the barrier by 0.13 eV (root mean square; 9%) and D at 300 °C by 0.9 of a decade. In 12 cells the lowest site and the two weightiest saddles were converged again in a cell eight times as large, in r²SCAN at the lower cutoff and with no new search. The heights of 19 saddles moved by 0.27 eV (root mean square; 19% of the mean barrier), and by up to 0.8, while 5 didn't converge. None of those cells was of lowered density. A minimum that is nearer to several relaxed films than to the first takes the greatest of their gains, which may be too much. At the search's own sites every method takes r²SCAN's gain, which the lowest has in about a third of the cells. Some of a site's depth in a hybrid may be a gain of the film's that r²SCAN lacks. The remaining tests were of single hops in such films. At the full cutoff and with opposite finite differences, 12 hops' r²SCAN prefactors moved by 0.08 of a decade (root mean square; 20%), but the harmonic approximation itself wasn't tested. At the same structures, 31 r²SCAN barriers differed in VASP by 0.05 eV (root mean square; 6%). Against the RPA at the same structures, 36 barriers of defects with H were on average 12% lower in r²SCAN, and 7 to 8% in HSE06 and DD-PBE0, while HISS's scattered by 12%. For 24 of bare vacancies, the root mean square difference was 5% in HSE06 and DD-PBE0, 10% in r²SCAN and 14% in HISS.", "lab_check": "We found no measured barrier or rate that is known to be this defect's, so these values are unchecked. Models of films' anneals and transistors' drift that were built on like calculations have missed their tests against measurements.", "cell": {"name": "cell 6", "atoms": "In36 Ga12 Zn24 O96", "side_Å": 12.86, "film's_density_g/cm³": 6.19, "defects_per_cm³": "5e+20"}, "search": "723 relaxations and 630 tried hops gave 474 minima and 330 saddles that were kept. Of those, 4 sites and 15 tops were converged at 540 eV and kept, which in r²SCAN at 300 °C have 98% of the defect's time and 85% of the resistance. The main ones are given.", "lowest_sites": [{"site": "O 89 (InGa2)", "film's_change": {"furthest_move": "O by 1.34 Å", "move_over_0.5_Å": "1 O", "bonds_broken": "1 In–O and 1 Zn–O", "bonds_made": "1 In–O"}, "over_the_lowest_eV": {"r²SCAN": 0.0, "HSE06": 0.02, "DD-PBE0": 0.02, "HISS": 0.03, "HSE06, relaxed": 0.02}, "share_of_the_defect's_time_in_r²SCAN": {"100 °C": "70%", "400 °C": "61%"}}, {"site": "O 129 (In2Zn)", "film's_change": {"furthest_move": "Zn by 0.62 Å", "move_over_0.5_Å": "1 Zn", "bonds_broken": "1 Zn–O", "bonds_made": "1 Zn–O"}, "over_the_lowest_eV": {"r²SCAN": 0.02, "HSE06": 0.0, "DD-PBE0": 0.0, "HISS": 0.0, "HSE06, relaxed": 0.0}, "share_of_the_defect's_time_in_r²SCAN": {"100 °C": "2%", "400 °C": "3%"}}, {"site": "O 78 (InGaZn)", "film's_change": {"furthest_move": "Ga by 1.44 Å", "move_over_0.5_Å": "1 Ga, 4 O, 3 Zn and 3 In", "bonds_broken": "3 In–O and 4 Zn–O", "bonds_made": "5 In–O, 3 Ga–O and 3 Zn–O"}, "over_the_lowest_eV": {"r²SCAN": 0.05, "HSE06": 0.18, "DD-PBE0": 0.2, "HISS": 0.46, "HSE06, relaxed": 0.19}, "share_of_the_defect's_time_in_r²SCAN": {"100 °C": "24%", "400 °C": "26%"}, "notes": ["Here or in a minimum beside it the film itself has relaxed for good, for which 0.43 eV, from the search, was added to every method's energy."]}], "lowest_way_across_in_r²SCAN": {"steps": 7, "sites": "O 95 (In3Ga), O 129 (In2Zn), O 167 (In3Zn), O 95 (In3Ga)"}, "limiting_steps": [{"step": "O moves into the vacancy", "top": "a saddle", "sites": ["In3Ga", "In4"], "O_moves_Å": 2.27, "film's_change": {"furthest_move": "O by 2.27 Å", "move_over_0.5_Å": "3 O and 1 In", "bonds_broken": "3 In–O", "bonds_made": "2 In–O"}, "moving_O's_metals": "Ga at 1.82 Å (4 O), In at 2.06 Å (5 O), In at 2.44 Å (6 O)", "atoms_within_3.5_Å_of_the_moving_O_xyz": "O 0.00 0.00 0.00; Ga 0.94 0.94 1.24; In 1.08 -1.28 -1.20; In -2.04 1.07 -0.81; O -0.53 1.60 2.09; O -2.64 -0.73 0.64; O -0.47 -2.68 -0.91; In 1.15 2.07 -1.71; O -0.72 2.80 -0.43; O 1.30 0.17 -2.63; O 2.16 1.99 0.33; O -1.80 -0.28 -2.41; In -1.49 -2.61 0.91; O 1.85 -0.01 2.58; O 3.11 -0.76 -0.44; In -2.07 0.22 2.54", "imaginary_wavenumber_cm⁻¹": 69, "over_the_lowest_site_eV": {"r²SCAN": 1.42, "HSE06": 1.66, "DD-PBE0": 1.68, "HISS": 2.02, "HSE06, relaxed": 1.66}, "prefactor_from_r²SCAN's_lowest_site_THz": {"100 °C": 130.0, "200 °C": 100.0, "300 °C": 89.0, "400 °C": 82.0}, "share_of_the_network's_resistance_in_r²SCAN": {"100 °C": "46%", "400 °C": "26%"}, "notes": ["Here or in a minimum beside it the film itself has relaxed for good, for which 0.43 eV, from the search, was added to every method's energy."]}, {"step": "O moves into the vacancy", "top": "a saddle", "sites": ["In4", "In3Ga"], "O_moves_Å": 2.28, "film's_change": {"furthest_move": "O by 2.28 Å", "move_over_0.5_Å": "3 O and 1 In", "bonds_broken": "3 In–O", "bonds_made": "2 In–O"}, "moving_O's_metals": "Ga at 1.81 Å (4 O), In at 2.05 Å (5 O), In at 2.64 Å (6 O)", "imaginary_wavenumber_cm⁻¹": 108, "over_the_lowest_site_eV": {"r²SCAN": 1.44, "HSE06": 1.68, "DD-PBE0": 1.7, "HISS": 2.08, "HSE06, relaxed": 1.68}, "prefactor_from_r²SCAN's_lowest_site_THz": {"100 °C": 100.0, "200 °C": 79.0, "300 °C": 67.0, "400 °C": 61.0}, "share_of_the_network's_resistance_in_r²SCAN": {"100 °C": "26%", "400 °C": "17%"}, "notes": ["Here or in a minimum beside it the film itself has relaxed for good, for which 0.43 eV, from the search, was added to every method's energy."]}, {"step": "the film rearranges about the defect", "top": "a saddle", "sites": ["In3Ga"], "O_moves_Å": 0.76, "film's_change": {"furthest_move": "O by 0.92 Å", "move_over_0.5_Å": "2 O", "bonds_broken": "1 In–O and 1 Ga–O", "bonds_made": "1 In–O and 1 Ga–O"}, "moving_O's_metals": "Zn at 1.96 Å (4 O), Ga at 2.01 Å (5 O), In at 2.24 Å (6 O)", "imaginary_wavenumber_cm⁻¹": 45, "over_the_lowest_site_eV": {"r²SCAN": 1.39, "HSE06": 1.56, "DD-PBE0": 1.59, "HISS": 1.87, "HSE06, relaxed": 1.58}, "prefactor_from_r²SCAN's_lowest_site_THz": {"100 °C": 6.8, "200 °C": 5.7, "300 °C": 5.2, "400 °C": 4.9}, "share_of_the_network's_resistance_in_r²SCAN": {"100 °C": "10%", "400 °C": "9%"}, "sets_the_barrier_in": ["r²SCAN"]}, {"step": "O moves into the vacancy", "top": "a saddle", "sites": ["InZn3", "GaZn3"], "O_moves_Å": 2.12, "film's_change": {"furthest_move": "O by 2.12 Å", "move_over_0.5_Å": "4 O and 2 Zn", "bonds_broken": "2 In–O, 1 Ga–O and 3 Zn–O", "bonds_made": "1 In–O, 2 Ga–O and 2 Zn–O"}, "moving_O's_metals": "Zn at 1.93 Å (4 O), Ga at 1.93 Å (5 O), Zn at 1.94 Å (4 O)", "atoms_within_3.5_Å_of_the_moving_O_xyz": "O 0.00 0.00 0.00; Zn 0.96 0.72 1.50; Ga 0.67 1.43 -1.10; Zn -1.47 -1.26 -0.14; O 2.37 0.76 -0.81; O 0.60 2.48 0.72; Zn 2.58 -1.11 -0.69; O -0.25 1.35 -2.68; O -1.82 -1.56 -1.93; O -2.09 -1.36 1.82; O -0.48 -3.05 0.21; O -0.03 0.16 3.10; In -0.09 -2.32 2.20; Zn -1.23 3.00 0.81", "imaginary_wavenumber_cm⁻¹": 55, "over_the_lowest_site_eV": {"r²SCAN": 1.39, "HISS": 1.7}, "prefactor_from_r²SCAN's_lowest_site_THz": {"100 °C": 4.3, "200 °C": 4.0, "300 °C": 3.9, "400 °C": 3.8}, "share_of_the_network's_resistance_in_r²SCAN": {"100 °C": "0%", "400 °C": "0%"}, "sets_the_barrier_in": ["HSE06", "DD-PBE0", "HSE06, relaxed"], "notes": ["Here or in a minimum beside it the film itself has relaxed for good, for which 0.43 eV, from the search, was added to every method's energy."]}, {"step": "O moves into the vacancy", "top": "a saddle", "sites": ["InZn3", "GaZn3"], "O_moves_Å": 1.57, "film's_change": {"furthest_move": "O by 1.57 Å", "move_over_0.5_Å": "4 O", "bonds_broken": "2 In–O and 3 Zn–O", "bonds_made": "1 In–O, 1 Ga–O and 1 Zn–O"}, "moving_O's_metals": "Zn at 1.94 Å (4 O), Ga at 1.94 Å (5 O), Zn at 1.99 Å (5 O)", "imaginary_wavenumber_cm⁻¹": 85, "over_the_lowest_site_eV": {"r²SCAN": 1.46, "DD-PBE0": 1.56, "HISS": 1.68, "HSE06, relaxed": 1.55}, "prefactor_from_r²SCAN's_lowest_site_THz": {"100 °C": 3.3, "200 °C": 3.2, "300 °C": 3.1, "400 °C": 3.1}, "share_of_the_network's_resistance_in_r²SCAN": {"100 °C": "0%", "400 °C": "0%"}, "sets_the_barrier_in": ["HISS"]}], "long-range_barrier_eV": {"r²SCAN": 1.39, "HISS": 1.68}, "its_range_across_methods": {"eV": 0.29, "percent_of_their_mean": 19}, "that_barrier_plus_the_lowest_site's_formation_energy_eV": {"r²SCAN": 2.98, "HISS": 4.18}, "plainly_relaxed_vacancies_over_the_lowest_site_in_r²SCAN_eV": {"least": 0.0, "median": 1.28}, "level_(+2/0)_between_the_lowest_forms,_from_the_conduction_edge_eV": {"r²SCAN": 0.49, "HSE06": 0.38, "DD-PBE0": 0.05, "HISS": 0.17, "HSE06, relaxed": 0.35}, "diffusivity": {"100 °C": {"log10_of_D_in_cm²/s": {"r²SCAN": -18.9, "HSE06": -20.9, "DD-PBE0": -21.1, "HISS": -23.8, "HSE06, relaxed": -21.2}, "range_in_decades": 4.9, "log10_of_D_at_the_edge": "the same"}, "200 °C": {"log10_of_D_in_cm²/s": {"r²SCAN": -15.0, "HSE06": -16.6, "DD-PBE0": -16.8, "HISS": -19.0, "HSE06, relaxed": -16.8}, "range_in_decades": 4.0, "log10_of_D_at_the_edge": "the same"}, "300 °C": {"log10_of_D_in_cm²/s": {"r²SCAN": -12.5, "HSE06": -13.8, "HISS": -15.9}, "range_in_decades": 3.4, "log10_of_D_at_the_edge": "the same"}, "400 °C": {"log10_of_D_in_cm²/s": {"r²SCAN": -10.7, "HSE06": -11.8, "DD-PBE0": -11.9, "HISS": -13.6, "HSE06, relaxed": -11.9}, "range_in_decades": 2.9, "log10_of_D_at_the_edge": "the same"}}, "Arrhenius_fit_of_D": {"activation_energy_eV": {"r²SCAN": 1.37, "HISS": 1.69}, "log10_of_D0_in_cm²/s": {"r²SCAN": -0.5, "HSE06": -0.5, "DD-PBE0": -0.5, "HISS": -1.0, "HSE06, relaxed": -0.4}}, "notes": ["The defect was undone at 46 minima of charge +2, and gains of up to 0.43 eV were added back at 112 of all 474. Without that, r²SCAN's barrier in the search would be 1.62 eV and not 1.39.", "The closing checks raised the way's top by 0.14 eV in r²SCAN, and no other way was tried after that."], "run_times": ["rough r²SCAN relaxations of a search, in our DFT code, 176 runs (168 atoms): 42 to 814 s each on 4 vCPUs (AMD EPYC, Intel Xeon).", "rough r²SCAN searches for saddles, from guesses or nudged elastic bands, with their descents, in our DFT code, 210 runs (167 atoms): 750 to 5,587 s each on 4 vCPUs (AMD EPYC, Intel Xeon).", "r²SCAN relaxation and single point, in our DFT code, 4 runs (167 atoms): 141 to 524 s each on 8 vCPUs (AMD EPYC, Intel Xeon).", "single points in HSE06, DD-PBE0, HISS, with the search for lower states, in our DFT code, 12 runs (167 atoms): 602 to 2,487 s each on 16 vCPUs (AMD EPYC, Intel Xeon).", "HSE06 relaxation and single point, in our DFT code, 4 runs (167 atoms): 391 to 548 s each on 16 vCPUs (AMD EPYC, Intel Xeon).", "the whole cell's rough r²SCAN force constants, by finite differences, in our DFT code, 7 runs (167 atoms): 6,289 to 9,590 s each on 4 vCPUs (AMD EPYC, Intel Xeon).", "the whole cell's rough r²SCAN force constants, by finite differences, in our DFT code, 12 runs (167 atoms): 130 to 190 s each on one H100.", "r²SCAN saddle search and single point, in our DFT code, 15 runs (167 atoms): 164 to 353 s each on 8 vCPUs (AMD EPYC, Intel Xeon).", "HSE06 saddle search and single point, in our DFT code, 8 runs (167 atoms): 612 to 1,635 s each on 16 vCPUs (AMD EPYC, Intel Xeon).", "single points in HSE06, DD-PBE0, HISS, with the search for lower states, in our DFT code, 7 runs (167 atoms): 40 to 71 s each on one H100.", "HSE06 saddle search and single point, in our DFT code, 7 runs (167 atoms): 29 to 41 s each on one H100.", "the molecule O₂ in each method, in our DFT code (2 atoms): 46 s on one H200."]}